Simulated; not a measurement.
{"formula": "La2SiO4Te", "space_group": "Pbcm", "property": "infrared spectrum", "method": {"name": "r²SCAN, from the harmonic vibrations at Γ and the Born charges", "program": "dft", "known_error": "In our tests of r²SCAN on 200 measured infrared and Raman lines of 41 crystals, half of the frequencies were within 1.6% and nine in ten within 7%, soft ones worst, but no intensity was compared with a measurement."}, "notes": ["By symmetry, the optical modes are 12Ag + 14B1g + 12B2g + 10B3g, seen in Raman spectra alone; 11B1u + 13B2u + 11B3u, seen in infrared spectra alone; and 10Au, seen in neither.", "Only a few kinds of bond are examined in naming a mode's motion, so it may also stretch others.", "The lines are at their harmonic, transverse frequencies. Stability away from Γ wasn't calculated. Intensities are areas, averaged over directions and for a mole of the formula as it's written. A relative one has the largest as 100, and is null where symmetry forbids the line. Brackets give the direction of the field that is absorbed. Only the main shares of the kinetic energy are given.", "The values leave out spin–orbit coupling.", "The remaining notes are on the crystal's structure and ground state.", "The gap in r²SCAN is typically 20 to 30% too narrow, by our tests."], "structure": {"cell": {"a": 6.433, "b": 7.373, "c": 11.386}, "sites": [["La", "4c", 0.1114, 0.25, 0], ["La", "4d", 0.3895, 0.5423, 0.25], ["Si", "4c", 0.6131, 0.25, 0], ["O", "8e", 0.2351, 0.5814, 0.0358], ["O", "8e", 0.4547, 0.2273, 0.613], ["Te", "4d", 0.0986, 0.932, 0.25]], "relaxed_in": "r²SCAN", "starting_structure": "a guess, made by putting other elements into another crystal's structure, and relaxing or resizing it with learned potentials"}, "values": {"infrared_active_lines": 35, "strongest_line_cm-1": 902, "its_intensity_km_per_mol": 1079, "total_intensity_km_per_mol": 6636, "highest_polar_longitudinal_frequency_cm-1": 947, "lines": [{"frequency_cm-1": 48, "symmetry": "B1u (∥ c)", "relative_intensity": 3, "raman_active": false, "kinetic_energy": "La 88%"}, {"frequency_cm-1": 57, "symmetry": "Ag", "relative_intensity": null, "raman_active": true, "kinetic_energy": "Te 87%"}, {"frequency_cm-1": 57, "symmetry": "B2u (∥ b)", "relative_intensity": 8, "raman_active": false, "kinetic_energy": "Te 53%, La 46%"}, {"frequency_cm-1": 65, "symmetry": "B2g", "relative_intensity": null, "raman_active": true, "kinetic_energy": "Te 48%, La 46%"}, {"frequency_cm-1": 66, "symmetry": "B1g", "relative_intensity": null, "raman_active": true, "kinetic_energy": "La 75%, Te 23%"}, {"frequency_cm-1": 83, "symmetry": "B1g", "relative_intensity": null, "raman_active": true, "kinetic_energy": "La 83%, Te 16%"}, {"frequency_cm-1": 84, "symmetry": "Au", "relative_intensity": null, "raman_active": false, "kinetic_energy": "La 73%, O 16%"}, {"frequency_cm-1": 91, "symmetry": "B2u (∥ b)", "relative_intensity": 0, "raman_active": false, "kinetic_energy": "La 64%, Te 31%"}, {"frequency_cm-1": 94, "symmetry": "B2g", "relative_intensity": null, "raman_active": true, "kinetic_energy": "La 94%"}, {"frequency_cm-1": 95, "symmetry": "B1g", "relative_intensity": null, "raman_active": true, "kinetic_energy": "Te 92%"}, {"frequency_cm-1": 96, "symmetry": "B3g", "relative_intensity": null, "raman_active": true, "kinetic_energy": "La 46%, Te 42%"}, {"frequency_cm-1": 97, "symmetry": "Ag", "relative_intensity": null, "raman_active": true, "kinetic_energy": "La 73%, Te 23%"}, {"frequency_cm-1": 98, "symmetry": "B2u (∥ b)", "relative_intensity": 0, "raman_active": false, "kinetic_energy": "La 76%, Te 21%"}, {"frequency_cm-1": 98, "symmetry": "Au", "relative_intensity": null, "raman_active": false, "kinetic_energy": "Te 97%"}, {"frequency_cm-1": 99, "symmetry": "Ag", "relative_intensity": null, "raman_active": true, "kinetic_energy": "La 66%, Te 30%"}, {"frequency_cm-1": 102, "symmetry": "B3u (∥ a)", "relative_intensity": 1, "raman_active": false, "kinetic_energy": "Te 95%"}, {"frequency_cm-1": 104, "symmetry": "B1u (∥ c)", "relative_intensity": 17, "raman_active": false, "kinetic_energy": "Te 62%, La 36%"}, {"frequency_cm-1": 105, "symmetry": "B2g", "relative_intensity": null, "raman_active": true, "kinetic_energy": "La 52%, Te 44%"}, {"frequency_cm-1": 111, "symmetry": "B3g", "relative_intensity": null, "raman_active": true, "kinetic_energy": "Te 50%, La 45%"}, {"frequency_cm-1": 113, "symmetry": "B3u (∥ a)", "relative_intensity": 0, "raman_active": false, "kinetic_energy": "La 82%"}, {"frequency_cm-1": 117, "symmetry": "Ag", "relative_intensity": null, "raman_active": true, "kinetic_energy": "La 84%"}, {"frequency_cm-1": 119, "symmetry": "B2u (∥ b)", "relative_intensity": 2, "raman_active": false, "kinetic_energy": "La 73%, Te 22%"}, {"frequency_cm-1": 119, "symmetry": "B1u (∥ c)", "relative_intensity": 2, "raman_active": false, "kinetic_energy": "La 90%"}, {"frequency_cm-1": 125, "symmetry": "Au", "relative_intensity": null, "raman_active": false, "kinetic_energy": "La 96%"}, {"frequency_cm-1": 126, "symmetry": "B1g", "relative_intensity": null, "raman_active": true, "kinetic_energy": "La 46%, Te 42%"}, {"frequency_cm-1": 135, "symmetry": "Ag", "relative_intensity": null, "raman_active": true, "kinetic_energy": "Te 52%, La 46%"}, {"frequency_cm-1": 136, "symmetry": "B2u (∥ b)", "relative_intensity": 0, "raman_active": false, "kinetic_energy": "La 52%, Te 45%"}, {"frequency_cm-1": 136, "symmetry": "B3u (∥ a)", "relative_intensity": 17, "raman_active": false, "kinetic_energy": "Te 66%, La 33%"}, {"frequency_cm-1": 137, "symmetry": "B1g", "relative_intensity": null, "raman_active": true, "kinetic_energy": "La 81%, Te 17%"}, {"frequency_cm-1": 139, "symmetry": "B2g", "relative_intensity": null, "raman_active": true, "kinetic_energy": "La 96%"}, {"frequency_cm-1": 159, "symmetry": "B1g", "relative_intensity": null, "raman_active": true, "kinetic_energy": "La 91%"}, {"frequency_cm-1": 163, "symmetry": "B1u (∥ c)", "relative_intensity": 1, "raman_active": false, "kinetic_energy": "O 58%, Si 32%", "motion": "shifts SiO₄ groups"}, {"frequency_cm-1": 169, "symmetry": "B3g", "relative_intensity": null, "raman_active": true, "kinetic_energy": "La 92%"}, {"frequency_cm-1": 173, "symmetry": "B3u (∥ a)", "relative_intensity": 0, "raman_active": false, "kinetic_energy": "La 97%"}, {"frequency_cm-1": 176, "symmetry": "B2u (∥ b)", "relative_intensity": 47, "raman_active": false, "kinetic_energy": "O 49%, Si 26%, La 23%", "motion": "shifts SiO₄ groups"}, {"frequency_cm-1": 188, "symmetry": "B2g", "relative_intensity": null, "raman_active": true, "kinetic_energy": "O 58%, Si 34%", "motion": "shifts SiO₄ groups"}, {"frequency_cm-1": 195, "symmetry": "B1g", "relative_intensity": null, "raman_active": true, "kinetic_energy": "O 56%, Si 35%", "motion": "shifts SiO₄ groups"}, {"frequency_cm-1": 201, "symmetry": "B2g", "relative_intensity": null, "raman_active": true, "kinetic_energy": "O 93%", "motion": "turns SiO₄ groups"}, {"frequency_cm-1": 212, "symmetry": "B1g", "relative_intensity": null, "raman_active": true, "kinetic_energy": "O 94%", "motion": "turns SiO₄ groups"}, {"frequency_cm-1": 219, "symmetry": "B3g", "relative_intensity": null, "raman_active": true, "kinetic_energy": "O 72%", "motion": "shifts SiO₄ groups"}, {"frequency_cm-1": 223, "symmetry": "B1u (∥ c)", "relative_intensity": 48, "raman_active": false, "kinetic_energy": "O 68%, La 17%", "motion": "shifts SiO₄ groups"}, {"frequency_cm-1": 224, "symmetry": "Ag", "relative_intensity": null, "raman_active": true, "kinetic_energy": "O 70%, Si 17%", "motion": "shifts SiO₄ groups"}, {"frequency_cm-1": 224, "symmetry": "Au", "relative_intensity": null, "raman_active": false, "kinetic_energy": "O 68%, La 21%", "motion": "stretches La–O"}, {"frequency_cm-1": 228, "symmetry": "B3u (∥ a)", "relative_intensity": 57, "raman_active": false, "kinetic_energy": "O 71%, La 17%", "motion": "stretches La–O"}, {"frequency_cm-1": 248, "symmetry": "B2g", "relative_intensity": null, "raman_active": true, "kinetic_energy": "O 84%", "motion": "stretches La–O"}, {"frequency_cm-1": 250, "symmetry": "Au", "relative_intensity": null, "raman_active": false, "kinetic_energy": "O 90%", "motion": "turns SiO₄ groups"}, {"frequency_cm-1": 251, "symmetry": "B1u (∥ c)", "relative_intensity": 5, "raman_active": false, "kinetic_energy": "O 92%", "motion": "turns SiO₄ groups"}, {"frequency_cm-1": 251, "symmetry": "B3u (∥ a)", "relative_intensity": 13, "raman_active": false, "kinetic_energy": "O 86%", "motion": "turns SiO₄ groups"}, {"frequency_cm-1": 257, "symmetry": "B2u (∥ b)", "relative_intensity": 3, "raman_active": false, "kinetic_energy": "O 91%", "motion": "turns SiO₄ groups"}, {"frequency_cm-1": 263, "symmetry": "B1g", "relative_intensity": null, "raman_active": true, "kinetic_energy": "O 83%", "motion": "turns SiO₄ groups"}, {"frequency_cm-1": 272, "symmetry": "Ag", "relative_intensity": null, "raman_active": true, "kinetic_energy": "O 89%", "motion": "turns SiO₄ groups"}, {"frequency_cm-1": 272, "symmetry": "B3g", "relative_intensity": null, "raman_active": true, "kinetic_energy": "O 90%", "motion": "turns SiO₄ groups"}, {"frequency_cm-1": 274, "symmetry": "B2u (∥ b)", "relative_intensity": 3, "raman_active": false, "kinetic_energy": "O 64%, Si 31%", "motion": "shifts SiO₄ groups"}, {"frequency_cm-1": 280, "symmetry": "B2g", "relative_intensity": null, "raman_active": true, "kinetic_energy": "O 82%, Si 16%", "motion": "stretches La–O"}, {"frequency_cm-1": 295, "symmetry": "B1g", "relative_intensity": null, "raman_active": true, "kinetic_energy": "O 75%, Si 21%", "motion": "stretches La–O"}, {"frequency_cm-1": 321, "symmetry": "B1u (∥ c)", "relative_intensity": 3, "raman_active": false, "kinetic_energy": "O 97%", "motion": "turns SiO₄ groups"}, {"frequency_cm-1": 324, "symmetry": "B2u (∥ b)", "relative_intensity": 0, "raman_active": false, "kinetic_energy": "O 94%", "motion": "turns SiO₄ groups"}, {"frequency_cm-1": 341, "symmetry": "Ag", "relative_intensity": null, "raman_active": true, "kinetic_energy": "O 98%", "motion": "bends SiO₄ groups"}, {"frequency_cm-1": 345, "symmetry": "B3g", "relative_intensity": null, "raman_active": true, "kinetic_energy": "O 98%", "motion": "bends SiO₄ groups"}, {"frequency_cm-1": 347, "symmetry": "Au", "relative_intensity": null, "raman_active": false, "kinetic_energy": "O 99%", "motion": "bends SiO₄ groups"}, {"frequency_cm-1": 367, "symmetry": "B3u (∥ a)", "relative_intensity": 0, "raman_active": false, "kinetic_energy": "O 98%", "motion": "bends SiO₄ groups"}, {"frequency_cm-1": 419, "symmetry": "B1u (∥ c)", "relative_intensity": 17, "raman_active": false, "kinetic_energy": "O 77%, Si 23%", "motion": "bends SiO₄ groups"}, {"frequency_cm-1": 428, "symmetry": "B3g", "relative_intensity": null, "raman_active": true, "kinetic_energy": "O 98%", "motion": "bends SiO₄ groups"}, {"frequency_cm-1": 436, "symmetry": "B2u (∥ b)", "relative_intensity": 22, "raman_active": false, "kinetic_energy": "O 78%, Si 21%", "motion": "bends SiO₄ groups"}, {"frequency_cm-1": 447, "symmetry": "B2g", "relative_intensity": null, "raman_active": true, "kinetic_energy": "O 78%, Si 21%", "motion": "bends SiO₄ groups"}, {"frequency_cm-1": 449, "symmetry": "Ag", "relative_intensity": null, "raman_active": true, "kinetic_energy": "O 99%", "motion": "bends SiO₄ groups"}, {"frequency_cm-1": 452, "symmetry": "B1g", "relative_intensity": null, "raman_active": true, "kinetic_energy": "O 78%, Si 20%", "motion": "bends SiO₄ groups"}, {"frequency_cm-1": 471, "symmetry": "Au", "relative_intensity": null, "raman_active": false, "kinetic_energy": "O 97%", "motion": "bends SiO₄ groups"}, {"frequency_cm-1": 496, "symmetry": "B3u (∥ a)", "relative_intensity": 0, "raman_active": false, "kinetic_energy": "O 98%", "motion": "bends SiO₄ groups"}, {"frequency_cm-1": 504, "symmetry": "Au", "relative_intensity": null, "raman_active": false, "kinetic_energy": "O 75%, Si 24%", "motion": "bends SiO₄ groups"}, {"frequency_cm-1": 508, "symmetry": "B1u (∥ c)", "relative_intensity": 27, "raman_active": false, "kinetic_energy": "O 72%, Si 27%", "motion": "bends SiO₄ groups"}, {"frequency_cm-1": 510, "symmetry": "B3u (∥ a)", "relative_intensity": 32, "raman_active": false, "kinetic_energy": "O 73%, Si 25%", "motion": "bends SiO₄ groups"}, {"frequency_cm-1": 530, "symmetry": "B2u (∥ b)", "relative_intensity": 3, "raman_active": false, "kinetic_energy": "O 85%", "motion": "bends SiO₄ groups"}, {"frequency_cm-1": 531, "symmetry": "B2g", "relative_intensity": null, "raman_active": true, "kinetic_energy": "O 81%, Si 18%", "motion": "bends SiO₄ groups"}, {"frequency_cm-1": 532, "symmetry": "Ag", "relative_intensity": null, "raman_active": true, "kinetic_energy": "O 77%, Si 22%", "motion": "bends SiO₄ groups"}, {"frequency_cm-1": 533, "symmetry": "B3g", "relative_intensity": null, "raman_active": true, "kinetic_energy": "O 77%, Si 22%", "motion": "bends SiO₄ groups"}, {"frequency_cm-1": 556, "symmetry": "B1g", "relative_intensity": null, "raman_active": true, "kinetic_energy": "O 85%", "motion": "bends SiO₄ groups"}, {"frequency_cm-1": 798, "symmetry": "B1u (∥ c)", "relative_intensity": 53, "raman_active": false, "kinetic_energy": "O 58%, Si 42%", "motion": "stretches Si–O antisymmetrically"}, {"frequency_cm-1": 804, "symmetry": "Au", "relative_intensity": null, "raman_active": false, "kinetic_energy": "O 97%", "motion": "stretches Si–O symmetrically"}, {"frequency_cm-1": 810, "symmetry": "B3g", "relative_intensity": null, "raman_active": true, "kinetic_energy": "O 95%", "motion": "stretches Si–O"}, {"frequency_cm-1": 810, "symmetry": "B2g", "relative_intensity": null, "raman_active": true, "kinetic_energy": "O 58%, Si 42%", "motion": "stretches Si–O antisymmetrically"}, {"frequency_cm-1": 811, "symmetry": "B3u (∥ a)", "relative_intensity": 6, "raman_active": false, "kinetic_energy": "O 98%", "motion": "stretches Si–O symmetrically"}, {"frequency_cm-1": 813, "symmetry": "Ag", "relative_intensity": null, "raman_active": true, "kinetic_energy": "O 98%", "motion": "stretches Si–O symmetrically"}, {"frequency_cm-1": 825, "symmetry": "B1g", "relative_intensity": null, "raman_active": true, "kinetic_energy": "O 59%, Si 41%", "motion": "stretches Si–O antisymmetrically"}, {"frequency_cm-1": 827, "symmetry": "B2u (∥ b)", "relative_intensity": 58, "raman_active": false, "kinetic_energy": "O 60%, Si 40%", "motion": "stretches Si–O antisymmetrically"}, {"frequency_cm-1": 887, "symmetry": "B3g", "relative_intensity": null, "raman_active": true, "kinetic_energy": "O 58%, Si 42%", "motion": "stretches Si–O antisymmetrically"}, {"frequency_cm-1": 895, "symmetry": "B1u (∥ c)", "relative_intensity": 42, "raman_active": false, "kinetic_energy": "O 54%, Si 46%", "motion": "stretches Si–O antisymmetrically"}, {"frequency_cm-1": 897, "symmetry": "Ag", "relative_intensity": null, "raman_active": true, "kinetic_energy": "O 56%, Si 44%", "motion": "stretches Si–O antisymmetrically"}, {"frequency_cm-1": 898, "symmetry": "Au", "relative_intensity": null, "raman_active": false, "kinetic_energy": "O 55%, Si 45%", "motion": "stretches Si–O antisymmetrically"}, {"frequency_cm-1": 898, "symmetry": "B2g", "relative_intensity": null, "raman_active": true, "kinetic_energy": "O 52%, Si 48%", "motion": "stretches Si–O antisymmetrically"}, {"frequency_cm-1": 902, "symmetry": "B1g", "relative_intensity": null, "raman_active": true, "kinetic_energy": "O 52%, Si 48%", "motion": "stretches Si–O antisymmetrically"}, {"frequency_cm-1": 902, "symmetry": "B3u (∥ a)", "relative_intensity": 100, "raman_active": false, "kinetic_energy": "O 55%, Si 45%", "motion": "stretches Si–O antisymmetrically"}, {"frequency_cm-1": 931, "symmetry": "B2u (∥ b)", "relative_intensity": 21, "raman_active": false, "kinetic_energy": "O 52%, Si 47%", "motion": "stretches Si–O antisymmetrically"}]}, "ground_state": {"method": "r²SCAN", "program": "dft", "energy_above_hull_meV_per_atom": 0, "magnetic_order": "none"}, "notes_on_the_results": {"notes": ["The Born charges, as means over directions and each element's atoms, are 4.34 for La, 3.39 for Si, −2.45 for O and −2.28 for Te. A line's dipole needn't follow from the mean Born charges, since their principal values run from −2.88 to −1.94 for O."]}, "run_times": {"this_property": ["r²SCAN DFPT Γ-point phonons, permittivity and Born charges with their ground state (32 atoms, 36 k-points, further k-points of its own for the field's response): 4.2 min on 16 vCPUs (Intel Xeon)."]}}